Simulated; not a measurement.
{"material": "Pbca PdS₂(001) on P4/nmm WO₃(001)", "family": "junctions of semiconductors and insulators", "design": {"substrate": "WO3", "film": "PdS2", "fit": 1}, "method": "One abrupt interface between two stoichiometric slabs in vacuum, at 0 K, with the film strained to the substrate. Indices are on the axes of each space group's standard setting. Each crystal was relaxed beforehand in r²SCAN+rVV10 in VASP. The learned potential PET-MAD ranked its faces and endings, and with D3 chose the arrangement, and but for magnetic metals and some other magnets set the film's thinning and inner displacements and each slab's far face, which DFT holds as they are. r²SCAN+rVV10 in our DFT code (PAW, 480 eV, dipole correction) relaxed up to 6 Å on each side of the interface, and the same atoms of each slab alone, for up to three pairs of endings. The values are those of the pair with the highest work of separation less the cost of its two cuts, which is the potential's less what the bare slabs gain in DFT. Band edges are those of the unstrained bulk crystals in HSE06, plus any spin–orbit shift from r²SCAN in VASP, lined up by the atoms' potentials in each slab's middle, and followed to the interface along any field there.", "check_against_measurements": {"summary": "The valence offsets were compared with published measurements on 103 pairs, whatever face was measured, and the conduction offsets on 40, many of them derived from measured gaps. They were 0.91 and 0.93 eV off (root mean square). Half of the valence offsets were within 0.38 eV, but 19 missed by over 1 eV, and the worst by 3.9 eV. Sorted afterwards, those with a face that is said to be made neutral by a partly filled plane, or with a warning of a field, did no better than predicting no change, and those with a gap of over 6 eV were about 1.2 eV off. The work and the dipole are unchecked. About a fifth of the library was added after this comparison: most of its magnets, ordered alloys and semimetals, every crystal of over 24 atoms, and those with Pr, Nd or a noble gas.", "properties": {"valence offset": {"bar": "missed, with a mean error in a change of 0.92 eV, against a bar of 0.35 and 1.76 for predicting no change", "least_change_taken_as_resolved": "0.95 eV"}, "conduction offset": {"bar": "missed, with a mean error in a change of 0.70 eV, against a bar of 0.35 and 1.42 for predicting no change", "least_change_taken_as_resolved": "0.95 eV"}}}, "warnings": ["Nothing tests how far the two crystals would react in time, or whether this interface could be grown. Other faces, endings or oxygen contents can give very different values."], "caution": "Some of these results are doubtful; see the notes after them.", "substrate": {"formula": "WO3", "space_group": "P4/nmm", "lattice_lengths_A": [5.302, 5.302, 3.92], "face": "(001)", "cells_in_the_ending": 1, "outer_planes_before_relaxing": "O, WO₄ at 2.0 Å, W at 2.3 Å (the cut goes through a plane of O₂, and leaves it partly filled, with O)", "on_the_relaxed_bare_face": "each element's outermost atom lies at a depth of 0.0 Å for O and 1.7 Å for W", "hse06_gap_eV": 1.66, "r2scan_rvv10_gap_without_spin_orbit_coupling_eV": 0.94, "spin_orbit_coupling_included": true, "bare_ionisation_energy_eV": 8.55, "bare_electron_affinity_eV": 6.88}, "film": {"formula": "PdS2", "space_group": "Pbca", "lattice_lengths_A": [5.48, 5.559, 7.543], "face": "(001)", "cells_in_the_ending": 1, "outer_planes_before_relaxing": "S₂, Pd₂ at 0.6 Å, S₂ at 1.2 Å", "on_the_relaxed_bare_face": "each element's outermost atom lies at a depth of 0.0 Å for S and 0.7 Å for Pd", "note": "The lattice lengths are the unstrained crystal's, and the bare levels the strained film's.", "hse06_gap_eV": 0.91, "r2scan_rvv10_gap_without_spin_orbit_coupling_eV": 0.12, "spin_orbit_coupling_included": true, "bare_ionisation_energy_eV": 5.18, "bare_electron_affinity_eV": 4.28}, "fit": "1 cell of PdS₂(001) on 1 of WO₃(001), with [010] along [100], in 28.1 Å² and 84 atoms; the film is strained by −3.2% and −4.6% in the plane and +7.5% along its normal", "values": {"valence_offset_eV": 2.02, "conduction_offset_eV": 1.27, "work_of_separation_J_per_m2": 0.31, "shortest_distance_across_A": 2.72, "interface_dipole_eV": -1.34, "alignment": "a broken gap (type III), with the lower conduction edge in WO₃ and the higher valence edge in PdS₂"}, "standard_errors": {"valence_offset_eV": 0.2, "conduction_offset_eV": 0.2, "interface_dipole_eV": 0.2}, "definitions": {"valence_offset_eV": "The film's valence edge less the substrate's.", "conduction_offset_eV": "The film's conduction edge less the substrate's.", "work_of_separation_J_per_m2": "The energy to part the interface into two relaxed slabs, with the film still strained.", "shortest_distance_across_A": "The shortest distance between an atom of the substrate and one of the film.", "interface_dipole_eV": "How far joining raises the film's levels against the substrate's, from where a common vacuum level puts them.", "standard_errors": "Rough allowances for tied endings, a field in a slab, charge in r²SCAN's bands or a semimetal's gap on the k-mesh. They aren't statistical, and leave out the method's own error."}, "search": ["the learned potential PET-MAD, with D3's dispersion, relaxed 32 placings, and has a work of separation of 0.33 J/m² for this one", "WO₃ ends, before relaxing and in one cell of its face, in O, WO₄ at 2.0 Å, W at 2.3 Å (the cut goes through a plane of O₂, and leaves it partly filled, with O)", "PdS₂ ends, before relaxing and in one cell of its face, in S₂, Pd₂ at 0.6 Å, S₂ at 1.2 Å"], "other_endings": [], "bonding": "shortest distance across 2.72 Å (Pd–O, the film's atom first); contacts within 1.17 times their covalent radii and 0.7 Å of both atoms' shortest: none", "structure": {"cell_A": [[5.302, 0.0, 0.0], [0.0, 5.302, 0.0], [0.0, 0.0, 60.48]], "symbols": "O W O O O O W O O W O O O O W O O W O O O O W O O W O O O O W O O W O O O O W O O W O O O O W O S S Pd Pd S S S S Pd Pd S S S S Pd Pd S S S S Pd Pd S S S S Pd Pd S S S S Pd Pd S S", "substrate_atoms": 48, "positions_from_the_learned_potential_A": [[5.3, 2.65, 6.56], [0.01, 2.65, 8.24], [3.95, 1.3, 8.52], [1.35, 1.3, 8.52], [1.35, 4.01, 8.51], [3.94, 4.0, 8.51], [2.66, 0.0, 8.93], [5.3, 2.66, 10.57], [2.65, 5.3, 10.65], [0.0, 2.65, 12.32], [3.98, 1.33, 12.58], [1.33, 1.33, 12.58], [1.33, 3.98, 12.58], [3.98, 3.98, 12.58], [2.65, 0.0, 12.83], [0.0, 2.65, 14.49], [2.65, 0.0, 14.59], [0.0, 2.65, 16.24], [3.98, 1.33, 16.5], [1.33, 1.33, 16.5], [1.33, 3.98, 16.5], [3.98, 3.98, 16.5], [2.65, 0.0, 16.75], [0.0, 2.65, 18.41], [2.65, 0.0, 18.51], [0.0, 2.65, 20.16], [3.98, 1.33, 20.42], [1.33, 1.33, 20.42], [1.33, 3.98, 20.42], [3.98, 3.98, 20.42], [2.65, 0.0, 20.67], [0.0, 2.65, 22.33], [2.65, 0.0, 22.43], [0.0, 2.65, 24.08], [3.98, 1.33, 24.34], [1.33, 1.33, 24.34], [1.33, 3.98, 24.34], [3.98, 3.98, 24.34], [2.65, 5.3, 24.66], [5.29, 2.67, 26.35], [2.66, 5.3, 26.41], [0.0, 2.65, 28.06], [3.98, 1.37, 28.47], [1.28, 1.34, 28.46], [1.32, 3.94, 28.48], [4.02, 3.97, 28.51], [2.66, 5.3, 28.72], [2.63, 0.03, 30.42], [2.88, 5.24, 53.92], [0.23, 1.57, 53.92], [3.43, 2.07, 53.2], [0.78, 4.73, 53.19], [3.98, 4.21, 52.49], [1.33, 2.6, 52.49], [4.02, 1.58, 49.86], [1.37, 5.26, 49.86], [3.47, 4.74, 49.15], [0.82, 2.09, 49.16], [2.93, 2.61, 48.44], [0.27, 4.23, 48.44], [2.93, 5.26, 45.81], [0.27, 1.57, 45.81], [3.47, 2.09, 45.11], [0.82, 4.74, 45.1], [4.02, 4.22, 44.39], [1.37, 2.61, 44.39], [4.02, 1.57, 41.76], [1.37, 5.26, 41.76], [3.47, 4.74, 41.04], [0.82, 2.09, 41.05], [2.93, 2.61, 40.33], [0.27, 4.23, 40.33], [2.93, 5.26, 37.7], [0.27, 1.57, 37.71], [3.47, 2.09, 36.99], [0.82, 4.74, 36.98], [4.02, 4.23, 36.27], [1.37, 2.61, 36.28], [4.01, 1.56, 33.68], [1.36, 5.24, 33.69], [3.46, 4.72, 33.0], [0.82, 2.08, 32.98], [2.92, 2.6, 32.27], [0.26, 4.21, 32.27]], "relaxed_positions_A": [[5.3, 2.65, 6.56], [0.01, 2.65, 8.24], [3.95, 1.3, 8.52], [1.35, 1.3, 8.52], [1.35, 4.01, 8.51], [3.94, 4.0, 8.51], [2.66, 0.0, 8.93], [5.3, 2.66, 10.57], [2.65, 5.3, 10.65], [0.0, 2.65, 12.32], [3.98, 1.33, 12.58], [1.33, 1.33, 12.58], [1.33, 3.98, 12.58], [3.98, 3.98, 12.58], [2.65, 0.0, 12.83], [0.0, 2.65, 14.49], [2.65, 0.0, 14.59], [0.0, 2.65, 16.24], [3.98, 1.33, 16.5], [1.33, 1.33, 16.5], [1.33, 3.98, 16.5], [3.98, 3.98, 16.5], [2.65, 0.0, 16.75], [0.0, 2.65, 18.41], [2.65, 0.0, 18.51], [0.0, 2.65, 20.16], [3.98, 1.33, 20.42], [1.33, 1.33, 20.42], [1.33, 3.98, 20.42], [3.98, 3.98, 20.42], [2.65, 0.0, 20.67], [0.0, 2.65, 22.33], [2.65, 0.0, 22.43], [0.0, 2.65, 24.08], [3.98, 1.33, 24.34], [1.33, 1.33, 24.34], [1.33, 3.98, 24.34], [3.98, 3.98, 24.34], [2.65, 5.3, 24.62], [5.3, 2.66, 26.26], [2.65, 5.3, 26.37], [0.0, 2.65, 27.99], [3.99, 1.36, 28.4], [1.29, 1.34, 28.39], [1.31, 3.95, 28.41], [4.01, 3.97, 28.43], [2.66, 5.3, 28.66], [2.63, 0.02, 30.36], [2.89, 5.19, 53.68], [0.24, 1.52, 53.69], [3.44, 2.02, 52.96], [0.79, 4.68, 52.96], [3.99, 4.16, 52.26], [1.34, 2.54, 52.26], [4.03, 1.53, 49.63], [1.38, 5.21, 49.63], [3.48, 4.69, 48.92], [0.83, 2.04, 48.92], [2.94, 2.56, 48.21], [0.28, 4.18, 48.21], [2.94, 5.21, 45.58], [0.28, 1.52, 45.58], [3.48, 2.04, 44.87], [0.83, 4.69, 44.86], [4.03, 4.17, 44.15], [1.38, 2.55, 44.15], [4.03, 1.52, 41.52], [1.38, 5.21, 41.52], [3.48, 4.69, 40.81], [0.83, 2.04, 40.81], [2.94, 2.56, 40.1], [0.28, 4.18, 40.1], [2.94, 5.21, 37.47], [0.28, 1.52, 37.47], [3.49, 2.04, 36.75], [0.84, 4.69, 36.75], [4.04, 4.17, 36.04], [1.39, 2.56, 36.04], [4.08, 1.51, 33.51], [1.42, 5.18, 33.51], [3.53, 4.66, 32.83], [0.88, 2.03, 32.8], [2.99, 2.54, 32.08], [0.32, 4.15, 32.08]], "largest_force_eV_per_A": 0.108}, "notes_on_the_results": {"warnings": ["The slab of WO₃ carries a field, by which its levels are put 0.14 eV lower at the interface than in its middle. The values are less sure for that.", "WO₃'s bare levels, and so the dipole, are those of its partly filled plane, and may be far from a real surface's. So may the line-up, where the crystals hardly bond.", "In r²SCAN's narrower gaps the two crystals' bands overlap, so charge that passes between them may make the offsets too small."]}, "run_times": ["structure search with the learned potential PET-MAD and D3 (84 atoms): 348 s on 16 vCPUs (AMD EPYC).", "r²SCAN+rVV10 potentials and edges of a bulk crystal in our DFT code, 2 runs (8 to 12 atoms): 5 to 8 s each on 16 vCPUs (AMD EPYC, Intel Xeon).", "HSE06 band edges of a bulk crystal in our DFT code, 2 runs (8 to 12 atoms): 5 to 8 s each on 16 vCPUs (AMD EPYC).", "r²SCAN+rVV10 relaxation of a slab in our DFT code, 3 runs (36 to 84 atoms): 39 to 714 s each on 16 vCPUs (AMD EPYC, Intel Xeon).", "r²SCAN+rVV10 single point of a slab in our DFT code, 3 runs (36 to 84 atoms): 33 to 129 s each on 16 vCPUs (AMD EPYC, Intel Xeon)."]}